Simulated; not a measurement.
{"material": "I4₁/amd CaCrO₄(101) on Fm-3m NaBr(100)", "family": "junctions of semiconductors and insulators", "design": {"substrate": "NaBr", "film": "CaCrO4", "fit": 1}, "method": "One abrupt interface between two stoichiometric slabs in vacuum, at 0 K, with the film strained to the substrate. Each crystal was relaxed beforehand in r²SCAN+rVV10 in VASP. The learned potential PET-MAD ranked its faces and endings, and with D3 chose the arrangement, and but for a ferromagnet set the film's thinning and inner displacements and each slab's far face, which DFT holds as they are. r²SCAN+rVV10 in our DFT code (PAW, 480 eV, dipole correction) relaxed up to 6 Å on each side of the interface, and the same atoms of each slab alone, for up to three pairs of endings. The values are those of the pair with the highest work of separation less what its two cuts cost in the potential. Band edges are those of the unstrained bulk crystals in HSE06, plus any spin–orbit shift from r²SCAN in VASP, lined up by the atoms' potentials in each slab's middle, and followed to the interface along any field there.", "check_against_measurements": {"summary": "The valence offsets were compared with published measurements on 103 pairs, whatever face was measured, and the conduction offsets on 40, many of them derived from measured gaps. They were 0.91 and 0.93 eV off (root mean square). Half of the valence offsets were within 0.38 eV, but 19 missed by over 1 eV, and the worst by 3.9 eV. Sorted afterwards, those with a face that is said to be made neutral by a partly filled plane, or with a warning of a field, did no better than predicting no change, and those with a gap of over 6 eV were about 1.2 eV off. The work and the dipole are unchecked. About a fifth of the library was added after this comparison: most of its magnets, ordered alloys and semimetals, every crystal of over 24 atoms, and those with Pr, Nd or a noble gas.", "properties": {"valence offset": {"bar": "missed, with a mean error in a change of 0.92 eV, against a bar of 0.35 and 1.76 for predicting no change", "least_change_taken_as_resolved": "0.95 eV"}, "conduction offset": {"bar": "missed, with a mean error in a change of 0.70 eV, against a bar of 0.35 and 1.42 for predicting no change", "least_change_taken_as_resolved": "0.95 eV"}}}, "known_limit": "Where a line on other endings gives only their values, their warnings weren't printed. Such an ending may have a field, charge in its bands, next to no gap or rearranged atoms, as about half of those in a test of junctions did. Our DFT code often warns that a k-mesh, which is shifted off Γ, lacks the crystal's symmetry. For 107 bulk crystals with that warning, the HSE06 gaps were within 0.1 eV of VASP's. Its effect on the slabs is untested.", "warnings": ["Nothing tests whether the two crystals would react, or whether this interface could be grown. Other faces, endings or oxygen contents can give very different values."], "caution": "Some of these results are doubtful; see the notes after them.", "substrate": {"formula": "NaBr", "space_group": "Fm-3m", "lattice_lengths_A": [5.89, 5.89, 5.89], "face": "(100)", "cells_in_the_ending": 1, "outer_planes_before_relaxing": "NaBr, NaBr at 2.9 Å", "hse06_gap_eV": 5.34, "spin_orbit_coupling_included": true, "bare_ionisation_energy_eV": 6.9, "bare_electron_affinity_eV": 1.56}, "film": {"formula": "CaCrO4", "space_group": "I4_1/amd", "lattice_lengths_A": [7.217, 7.217, 6.256], "face": "(101)", "cells_in_the_ending": 1, "outer_planes_before_relaxing": "Ca, O₂ at 0.4 Å, O at 0.7 Å, CrO at 1.1 Å", "hse06_gap_eV": 3.56, "spin_orbit_coupling_included": false, "bare_ionisation_energy_eV": 6.97, "bare_electron_affinity_eV": 3.41}, "fit": "3 cells of CaCrO₄(101) on 6 of NaBr(100), with [1-1-1] along [001], in 104.1 Å² and 228 atoms; the film is strained by +4.0% and −3.2% in the plane and −0.5% along its normal", "values": {"valence_offset_eV": -1.09, "conduction_offset_eV": -2.87, "work_of_separation_J_per_m2": 0.38, "shortest_distance_across_A": 2.33, "interface_dipole_eV": -1.02, "alignment": "staggered (type II), with the lower conduction edge in CaCrO₄ and the higher valence edge in NaBr"}, "standard_errors": {}, "definitions": {"valence_offset_eV": "The film's valence edge less the substrate's.", "conduction_offset_eV": "The film's conduction edge less the substrate's.", "work_of_separation_J_per_m2": "The energy to part the interface into two relaxed slabs, with the film still strained.", "shortest_distance_across_A": "The shortest distance between an atom of the substrate and one of the film.", "interface_dipole_eV": "How far joining raises the film's levels against the substrate's, from where a common vacuum level puts them."}, "search": ["the learned potential PET-MAD, with D3's dispersion, relaxed 32 placings of 2 pairs of endings, and has a work of separation of 0.44 J/m² for this one", "NaBr ends, before relaxing and in one cell of its face, in NaBr, NaBr at 2.9 Å", "CaCrO₄ ends, before relaxing and in one cell of its face, in Ca, O₂ at 0.4 Å, O at 0.7 Å, CrO at 1.1 Å"], "other_endings": ["in the same DFT with CaCrO₄ ending in O, CrO at 1.7 Å, O₂ at 2.4 Å, Ca at 2.8 Å, which ranks 0.27 J/m² behind: valence offset −2.76 eV, conduction offset −4.54 eV, dipole +0.03 eV and work of separation 0.15 J/m²"], "bonding": "shortest distance across 2.33 Å (O–Na, the film's atom first); contacts within 1.17 times their covalent radii and 0.7 Å of both atoms' shortest: O–Na 5.8 per nm² at 2.33–2.62 Å, Ca–Br 4.8 per nm² at 2.92–3.25 Å, Ca–Na 1.9 per nm² at 3.27–3.56 Å", "structure": {"cell_A": [[4.165, 4.165, 0.0], [-12.495, 12.495, 0.0], [0.0, 0.0, 50.4]], "symbols": "Na Br Na Br Na Br Na Br Na Br Na Br Na Br Na Br Na Br Na Br Na Br Na Br Na Br Na Br Na Br Na Br Na Br Na Br Na Br Na Br Na Br Na Br Na Br Na Br Na Br Na Br Na Br Na Br Na Br Na Br Na Br Na Br Na Br Na Br Na Br Na Br Na Br Na Br Na Br Na Br Na Br Na Br Ca O O O O Cr Cr O O O O Ca Ca O O O O Cr Cr O O O O Ca Ca O O O O Cr Cr O O O O Ca Ca O O O O Cr Cr O O O O Ca Ca O O O O Cr Cr O O O O Ca Ca O O O O Cr Cr O O O O Ca Ca O O O O Cr Cr O O O O Ca Ca O O O O Cr Cr O O O O Ca Ca O O O O Cr Cr O O O O Ca Ca O O O O Cr Cr O O O O Ca Ca O O O O Cr Cr O O O O Ca Ca O O O O Cr Cr O O O O Ca", "substrate_atoms": 84, "positions_from_the_learned_potential_A": [[-4.16, 12.49, 6.64], [-6.25, 10.41, 6.51], [-6.24, 10.41, 9.5], [-4.17, 12.49, 9.54], [-8.33, 8.33, 12.47], [-6.25, 10.41, 12.47], [-6.25, 10.41, 15.41], [-8.33, 8.33, 15.41], [-8.33, 8.33, 18.36], [-6.25, 10.41, 18.36], [-6.31, 10.32, 21.3], [-4.26, 12.45, 21.24], [-4.65, 12.39, 24.02], [-6.42, 10.1, 24.26], [-8.33, 12.49, 6.64], [-6.25, 14.57, 6.51], [-10.4, 10.41, 9.5], [-8.33, 12.49, 9.54], [-8.33, 12.49, 12.47], [-10.41, 10.41, 12.47], [-6.25, 14.58, 15.41], [-8.33, 12.49, 15.41], [-8.33, 12.49, 18.36], [-6.25, 14.58, 18.36], [-10.44, 10.47, 21.3], [-8.28, 12.46, 21.3], [-8.52, 12.08, 25.25], [-6.41, 14.66, 24.23], [0.0, 8.33, 6.64], [-2.08, 6.24, 6.51], [-2.07, 6.25, 9.5], [-0.0, 8.33, 9.54], [-4.16, 4.16, 12.47], [-2.08, 6.25, 12.47], [-2.08, 6.25, 15.41], [-4.16, 4.16, 15.41], [-4.16, 4.16, 18.36], [-2.08, 6.25, 18.36], [-2.1, 6.22, 21.31], [-0.06, 8.34, 21.35], [-0.14, 8.31, 24.36], [-2.1, 6.07, 24.26], [-4.16, 8.33, 6.64], [-2.08, 10.41, 6.51], [-6.24, 6.25, 9.5], [-4.17, 8.33, 9.54], [-4.16, 8.33, 12.47], [-6.25, 6.25, 12.47], [-6.25, 6.25, 15.41], [-4.16, 8.33, 15.41], [-4.16, 8.33, 18.36], [-2.08, 10.41, 18.36], [-2.11, 10.44, 21.33], [-4.15, 8.31, 21.36], [-3.85, 8.34, 24.88], [-6.4, 6.44, 24.27], [-8.33, 16.66, 6.64], [-10.41, 14.57, 6.51], [-10.4, 14.58, 9.5], [-8.33, 16.66, 9.54], [0.0, 0.0, 12.47], [2.08, 2.08, 12.47], [2.08, 2.08, 15.41], [0.0, 0.0, 15.41], [0.0, 0.0, 18.36], [2.08, 2.08, 18.36], [-10.24, 14.6, 21.32], [0.06, 0.13, 21.29], [0.12, 0.48, 24.16], [-10.0, 14.68, 24.28], [0.0, 4.16, 6.64], [2.08, 6.24, 6.51], [-2.07, 2.08, 9.5], [-0.0, 4.16, 9.54], [0.0, 4.16, 12.47], [-2.08, 2.08, 12.47], [-2.08, 2.08, 15.41], [0.0, 4.16, 15.41], [0.0, 4.16, 18.36], [-2.08, 2.08, 18.36], [2.04, 6.28, 21.33], [0.03, 4.13, 21.32], [0.2, 3.91, 24.24], [1.98, 6.3, 24.24], [0.13, 6.15, 43.82], [0.08, 3.87, 43.89], [0.59, 1.28, 43.89], [-9.15, 15.43, 43.37], [-1.87, 2.15, 43.19], [-0.24, 2.46, 43.14], [-8.91, 15.44, 41.78], [-0.33, 5.98, 41.61], [0.13, 2.52, 41.54], [-2.45, 4.31, 41.1], [2.69, 4.1, 41.02], [1.87, 6.22, 40.65], [1.49, 2.57, 39.52], [-10.85, 12.76, 39.08], [0.62, 4.73, 39.12], [-0.89, 2.17, 38.77], [-8.82, 15.26, 38.4], [-0.25, 5.85, 38.3], [-0.56, 2.25, 37.15], [1.07, 2.56, 37.05], [0.08, 5.92, 36.69], [3.1, 5.06, 36.38], [-1.44, 3.37, 36.34], [-9.28, 15.27, 35.96], [1.52, 6.12, 34.79], [1.64, 3.83, 34.37], [-10.49, 13.85, 34.41], [-0.9, 5.74, 34.06], [-0.5, 2.17, 33.7], [1.13, 2.48, 33.6], [-0.57, 5.82, 32.45], [1.06, 6.13, 32.35], [1.47, 2.55, 31.98], [-1.07, 4.47, 31.67], [4.11, 4.16, 31.64], [-0.93, 2.16, 31.25], [-9.61, 15.16, 30.08], [-2.52, 3.18, 29.7], [1.99, 4.76, 29.8], [0.25, 2.2, 29.04], [-0.49, 5.72, 29.15], [1.15, 5.94, 29.02], [0.75, 2.27, 27.5], [2.39, 2.53, 27.62], [1.43, 5.94, 27.44], [0.44, 0.87, 26.68], [0.04, 3.51, 26.67], [-0.91, 5.61, 26.9], [-10.97, 11.7, 43.82], [-6.86, 13.59, 43.89], [-6.35, 11.0, 43.89], [-7.76, 8.49, 43.37], [-8.82, 11.87, 43.19], [-7.18, 12.18, 43.14], [-7.52, 8.5, 41.78], [-11.44, 11.53, 41.61], [-6.82, 12.24, 41.54], [-9.39, 14.03, 41.1], [-8.41, 9.65, 41.02], [-9.24, 11.77, 40.65], [-5.45, 12.29, 39.52], [-5.3, 9.98, 39.08], [-6.32, 14.45, 39.12], [-7.84, 11.89, 38.77], [-7.44, 8.32, 38.4], [-11.36, 11.4, 38.3], [-7.5, 11.97, 37.15], [-5.88, 12.28, 37.05], [-11.03, 11.48, 36.69], [-8.01, 10.62, 36.38], [-8.38, 13.09, 36.34], [-7.89, 8.33, 35.96], [-9.59, 11.67, 34.79], [-5.3, 13.55, 34.37], [-4.94, 11.08, 34.41], [-7.84, 15.46, 34.06], [-7.44, 11.89, 33.7], [-5.81, 12.2, 33.6], [-7.51, 15.54, 32.45], [-10.04, 11.68, 32.35], [-5.48, 12.27, 31.98], [-8.01, 14.19, 31.67], [-6.99, 9.72, 31.64], [-7.89, 11.88, 31.26], [-8.21, 8.24, 30.13], [-9.54, 12.9, 29.63], [-9.05, 10.37, 29.65], [-6.4, 12.1, 29.37], [-7.44, 15.38, 29.07], [-9.98, 11.5, 28.92], [-6.25, 11.97, 27.74], [-4.66, 12.2, 27.36], [-9.74, 11.54, 27.31], [-6.76, 10.5, 27.29], [-7.21, 13.06, 26.97], [-7.97, 15.22, 26.79], [-5.42, 8.92, 43.82], [-5.47, 6.65, 43.89], [-0.8, 8.22, 43.89], [-2.2, 5.72, 43.37], [-3.26, 9.09, 43.19], [-1.63, 9.4, 43.14], [-1.97, 5.72, 41.78], [-5.89, 8.75, 41.61], [-1.26, 9.46, 41.54], [-3.84, 11.25, 41.1], [-2.86, 6.87, 41.02], [-3.69, 9.0, 40.65], [-4.06, 5.34, 39.52], [0.25, 7.2, 39.08], [-4.93, 7.51, 39.12], [-2.28, 9.12, 38.77], [-1.88, 5.54, 38.4], [-5.81, 8.63, 38.3], [-1.95, 9.19, 37.15], [-4.49, 5.33, 37.05], [-5.47, 8.7, 36.69], [-2.46, 7.84, 36.38], [-2.82, 10.31, 36.34], [-2.33, 5.55, 35.96], [-4.04, 8.9, 34.79], [-3.92, 6.61, 34.37], [-3.55, 4.13, 34.41], [-6.45, 8.52, 34.06], [-1.89, 9.11, 33.7], [-4.42, 5.25, 33.6], [-6.12, 8.6, 32.45], [-4.49, 8.9, 32.35], [-4.09, 5.33, 31.98], [-6.62, 7.24, 31.67], [-1.44, 6.94, 31.64], [-2.33, 9.09, 31.23], [-2.65, 5.45, 30.13], [-3.93, 10.13, 29.53], [-3.55, 7.58, 29.63], [-0.86, 8.92, 29.3], [-6.05, 8.47, 29.08], [-4.44, 8.73, 28.86], [-4.66, 5.04, 27.73], [-3.05, 5.42, 27.69], [-4.24, 8.73, 27.23], [-0.78, 7.92, 26.74], [-5.54, 6.28, 27.21], [-6.61, 8.26, 26.79]], "relaxed_positions_A": [[-4.16, 12.49, 6.64], [-6.25, 10.41, 6.51], [-6.24, 10.41, 9.5], [-4.17, 12.49, 9.54], [-8.33, 8.33, 12.47], [-6.25, 10.41, 12.47], [-6.25, 10.41, 15.41], [-8.33, 8.33, 15.41], [-8.33, 8.33, 18.36], [-6.25, 10.41, 18.36], [-6.3, 10.32, 21.28], [-4.25, 12.45, 21.23], [-4.62, 12.39, 23.99], [-6.37, 10.09, 24.26], [-8.33, 12.49, 6.64], [-6.25, 14.57, 6.51], [-10.4, 10.41, 9.5], [-8.33, 12.49, 9.54], [-8.33, 12.49, 12.47], [-10.41, 10.41, 12.47], [-6.25, 14.58, 15.41], [-8.33, 12.49, 15.41], [-8.33, 12.49, 18.36], [-6.25, 14.58, 18.36], [-10.44, 10.46, 21.3], [-8.28, 12.45, 21.3], [-8.41, 11.96, 25.38], [-6.36, 14.67, 24.25], [0.0, 8.33, 6.64], [-2.08, 6.24, 6.51], [-2.07, 6.25, 9.5], [-0.0, 8.33, 9.54], [-4.16, 4.16, 12.47], [-2.08, 6.25, 12.47], [-2.08, 6.25, 15.41], [-4.16, 4.16, 15.41], [-4.16, 4.16, 18.36], [-2.08, 6.25, 18.36], [-2.09, 6.21, 21.29], [-0.05, 8.34, 21.36], [-0.13, 8.31, 24.37], [-2.08, 6.07, 24.25], [-4.16, 8.33, 6.64], [-2.08, 10.41, 6.51], [-6.24, 6.25, 9.5], [-4.17, 8.33, 9.54], [-4.16, 8.33, 12.47], [-6.25, 6.25, 12.47], [-6.25, 6.25, 15.41], [-4.16, 8.33, 15.41], [-4.16, 8.33, 18.36], [-2.08, 10.41, 18.36], [-2.1, 10.44, 21.32], [-4.14, 8.31, 21.4], [-3.88, 8.33, 24.77], [-6.38, 6.44, 24.29], [-8.33, 16.66, 6.64], [-10.41, 14.57, 6.51], [-10.4, 14.58, 9.5], [-8.33, 16.66, 9.54], [0.0, 0.0, 12.47], [2.08, 2.08, 12.47], [2.08, 2.08, 15.41], [0.0, 0.0, 15.41], [0.0, 0.0, 18.36], [2.08, 2.08, 18.36], [-10.23, 14.59, 21.31], [0.06, 0.12, 21.28], [0.15, 0.47, 24.14], [-9.96, 14.66, 24.31], [0.0, 4.16, 6.64], [2.08, 6.24, 6.51], [-2.07, 2.08, 9.5], [-0.0, 4.16, 9.54], [0.0, 4.16, 12.47], [-2.08, 2.08, 12.47], [-2.08, 2.08, 15.41], [0.0, 4.16, 15.41], [0.0, 4.16, 18.36], [-2.08, 2.08, 18.36], [2.04, 6.28, 21.31], [0.04, 4.13, 21.32], [0.23, 3.9, 24.23], [1.98, 6.28, 24.23], [0.1, 6.14, 43.8], [0.05, 3.87, 43.87], [0.56, 1.28, 43.88], [-9.17, 15.43, 43.36], [-1.9, 2.15, 43.18], [-0.27, 2.46, 43.12], [-8.94, 15.44, 41.76], [-0.36, 5.98, 41.6], [0.1, 2.51, 41.53], [-2.48, 4.31, 41.09], [2.66, 4.09, 41.01], [1.84, 6.22, 40.64], [1.46, 2.56, 39.51], [-10.88, 12.75, 39.06], [0.59, 4.73, 39.1], [-0.92, 2.17, 38.76], [-8.85, 15.26, 38.39], [-0.28, 5.85, 38.29], [-0.59, 2.25, 37.14], [1.04, 2.55, 37.04], [0.05, 5.92, 36.67], [3.07, 5.06, 36.36], [-1.47, 3.37, 36.33], [-9.31, 15.26, 35.95], [1.49, 6.12, 34.78], [1.61, 3.83, 34.36], [-10.52, 13.85, 34.4], [-0.93, 5.74, 34.05], [-0.53, 2.17, 33.68], [1.1, 2.47, 33.58], [-0.59, 5.82, 32.43], [1.03, 6.12, 32.33], [1.44, 2.55, 31.97], [-1.1, 4.46, 31.66], [4.08, 4.16, 31.62], [-0.95, 2.16, 31.22], [-9.64, 15.17, 30.07], [-2.53, 3.18, 29.69], [1.98, 4.77, 29.8], [0.27, 2.22, 29.06], [-0.51, 5.72, 29.14], [1.13, 5.94, 29.02], [0.76, 2.28, 27.51], [2.4, 2.54, 27.63], [1.4, 5.94, 27.44], [0.45, 0.88, 26.71], [0.04, 3.52, 26.68], [-0.93, 5.63, 26.9], [-11.0, 11.7, 43.8], [-6.89, 13.59, 43.87], [-6.38, 10.99, 43.88], [-7.79, 8.49, 43.36], [-8.85, 11.87, 43.18], [-7.21, 12.18, 43.12], [-7.55, 8.49, 41.76], [-11.47, 11.53, 41.6], [-6.85, 12.23, 41.53], [-9.42, 14.02, 41.09], [-8.44, 9.65, 41.01], [-9.27, 11.77, 40.64], [-5.48, 12.28, 39.51], [-5.33, 9.98, 39.06], [-6.35, 14.44, 39.1], [-7.87, 11.89, 38.76], [-7.46, 8.32, 38.39], [-11.39, 11.4, 38.29], [-7.53, 11.97, 37.14], [-5.9, 12.27, 37.04], [-11.05, 11.47, 36.67], [-8.04, 10.61, 36.36], [-8.41, 13.09, 36.33], [-7.92, 8.32, 35.95], [-9.62, 11.67, 34.78], [-5.33, 13.55, 34.36], [-4.97, 11.07, 34.4], [-7.87, 15.46, 34.05], [-7.47, 11.89, 33.68], [-5.84, 12.19, 33.58], [-7.54, 15.54, 32.43], [-10.07, 11.68, 32.33], [-5.51, 12.27, 31.97], [-8.04, 14.18, 31.66], [-7.02, 9.71, 31.62], [-7.92, 11.88, 31.24], [-8.25, 8.23, 30.11], [-9.55, 12.91, 29.64], [-9.06, 10.37, 29.66], [-6.43, 12.09, 29.39], [-7.46, 15.38, 29.08], [-10.0, 11.5, 28.93], [-6.26, 11.98, 27.76], [-4.65, 12.2, 27.42], [-9.75, 11.55, 27.32], [-6.78, 10.54, 27.27], [-7.19, 13.1, 27.0], [-7.96, 15.23, 26.8], [-5.45, 8.92, 43.8], [-5.5, 6.65, 43.87], [-0.82, 8.22, 43.88], [-2.23, 5.71, 43.36], [-3.29, 9.09, 43.18], [-1.66, 9.4, 43.12], [-2.0, 5.72, 41.76], [-5.92, 8.75, 41.6], [-1.29, 9.46, 41.53], [-3.87, 11.25, 41.09], [-2.89, 6.87, 41.01], [-3.72, 8.99, 40.64], [-4.09, 5.34, 39.51], [0.22, 7.2, 39.06], [-4.96, 7.5, 39.1], [-2.31, 9.11, 38.76], [-1.91, 5.54, 38.39], [-5.84, 8.62, 38.29], [-1.98, 9.19, 37.14], [-4.52, 5.33, 37.04], [-5.5, 8.7, 36.67], [-2.48, 7.84, 36.36], [-2.85, 10.31, 36.33], [-2.36, 5.55, 35.95], [-4.07, 8.89, 34.78], [-3.94, 6.6, 34.36], [-3.58, 4.13, 34.4], [-6.48, 8.52, 34.05], [-1.92, 9.11, 33.68], [-4.45, 5.25, 33.58], [-6.15, 8.59, 32.43], [-4.52, 8.9, 32.33], [-4.12, 5.32, 31.97], [-6.65, 7.24, 31.66], [-1.47, 6.94, 31.62], [-2.35, 9.08, 31.2], [-2.68, 5.45, 30.12], [-3.93, 10.14, 29.53], [-3.57, 7.58, 29.63], [-0.86, 8.91, 29.31], [-6.06, 8.5, 29.08], [-4.45, 8.73, 28.86], [-4.68, 5.05, 27.74], [-3.07, 5.44, 27.69], [-4.25, 8.74, 27.23], [-0.8, 7.93, 26.73], [-5.58, 6.29, 27.24], [-6.61, 8.28, 26.81]], "largest_force_eV_per_A": 0.055}, "notes_on_the_results": {"warnings": ["The interface has rearranged, moving an atom of Na in NaBr by 1.3 Å. The work includes that, and another search could end elsewhere."]}, "run_times": ["structure search with the learned potential PET-MAD and D3 (228 atoms): 454 s on 16 vCPUs (Intel Xeon).", "r²SCAN+rVV10 potentials and edges of a bulk crystal in our DFT code, 2 runs (2 to 12 atoms): 4 to 6 s each on 16 vCPUs (AMD EPYC, Intel Xeon).", "HSE06 band edges of a bulk crystal in our DFT code, 2 runs (2 to 12 atoms): 5 to 11 s each on 16 vCPUs (AMD EPYC, Intel Xeon).", "r²SCAN+rVV10 relaxation of a slab in our DFT code, 5 runs (84 to 228 atoms): 47 to 1,211 s each on 16 vCPUs (AMD EPYC).", "r²SCAN+rVV10 single point of a slab in our DFT code, 5 runs (84 to 228 atoms): 29 to 494 s each on 16 vCPUs (AMD EPYC, Intel Xeon)."]}